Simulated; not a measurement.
{"material": "Pbam PbZrO₃(100) on R3m MoS₂(0001)", "family": "junctions of semiconductors and insulators", "design": {"substrate": "MoS2 R3m", "film": "PbZrO3", "fit": 1}, "method": "One abrupt interface between two stoichiometric slabs in vacuum, at 0 K, with the film strained to the substrate. Indices are on the axes of each space group's standard setting. Each crystal was relaxed beforehand in r²SCAN+rVV10 in VASP. The learned potential PET-MAD ranked its faces and endings, and with D3 chose the arrangement, and but for magnetic metals and some other magnets set the film's thinning and inner displacements and each slab's far face, which DFT holds as they are. r²SCAN+rVV10 in our DFT code (PAW, 480 eV, dipole correction) relaxed up to 6 Å on each side of the interface, and the same atoms of each slab alone, for up to three pairs of endings. The values are those of the pair with the highest work of separation less the cost of its two cuts, which is the potential's less what the bare slabs gain in DFT. Band edges are those of the unstrained bulk crystals in HSE06, plus any spin–orbit shift from r²SCAN in VASP, lined up by the atoms' potentials in each slab's middle, and followed to the interface along any field there.", "check_against_measurements": {"summary": "The valence offsets were compared with published measurements on 103 pairs, whatever face was measured, and the conduction offsets on 40, many of them derived from measured gaps. They were 0.91 and 0.93 eV off (root mean square). Half of the valence offsets were within 0.38 eV, but 19 missed by over 1 eV, and the worst by 3.9 eV. Sorted afterwards, those with a face that is said to be made neutral by a partly filled plane, or with a warning of a field, did no better than predicting no change, and those with a gap of over 6 eV were about 1.2 eV off. The work and the dipole are unchecked. About a fifth of the library was added after this comparison: most of its magnets, ordered alloys and semimetals, every crystal of over 24 atoms, and those with Pr, Nd or a noble gas.", "properties": {"valence offset": {"bar": "missed, with a mean error in a change of 0.92 eV, against a bar of 0.35 and 1.76 for predicting no change", "least_change_taken_as_resolved": "0.95 eV"}, "conduction offset": {"bar": "missed, with a mean error in a change of 0.70 eV, against a bar of 0.35 and 1.42 for predicting no change", "least_change_taken_as_resolved": "0.95 eV"}}}, "known_limit": "Our DFT code often warns that a k-mesh, which is shifted off Γ, lacks the crystal's symmetry. For 107 bulk crystals with that warning, the HSE06 gaps were within 0.1 eV of VASP's. Its effect on the slabs is untested.", "warnings": ["Only those faces of PbZrO₃ that have small cells were tried, so it may have one of lower energy.", "Nothing tests how far the two crystals would react in time, or whether this interface could be grown. Other faces, endings or oxygen contents can give very different values."], "caution": "Some of these results are doubtful; see the notes after them.", "substrate": {"formula": "MoS2", "space_group": "R3m", "lattice_lengths_A": [3.178, 3.178, 18.608], "face": "(0001)", "cells_in_the_ending": 1, "outer_planes_before_relaxing": "S, Mo at 1.6 Å", "on_the_relaxed_bare_face": "each element's outermost atom lies at a depth of 0.0 Å for S and 1.6 Å for Mo", "hse06_gap_eV": 1.41, "r2scan_rvv10_gap_without_spin_orbit_coupling_eV": 1.02, "spin_orbit_coupling_included": true, "bare_ionisation_energy_eV": 5.74, "bare_electron_affinity_eV": 4.33}, "film": {"formula": "PbZrO3", "space_group": "Pbam", "lattice_lengths_A": [5.88, 11.804, 8.193], "face": "(100)", "cells_in_the_ending": 1, "outer_planes_before_relaxing": "PbO₂, PbZr₂ at 0.4 Å, O₆ at 1.7 Å, O₂ at 1.9 Å (the cut goes through a plane of Pb₂Zr₄O₂, and leaves it partly filled, with PbZr₂O₂)", "on_the_relaxed_bare_face": "each element's outermost atom lies at a depth of 0.0 Å for O, 0.5 Å for Zr and 0.7 Å for Pb", "note": "The lattice lengths are the unstrained crystal's, and the bare levels the strained film's.", "hse06_gap_eV": 3.53, "r2scan_rvv10_gap_without_spin_orbit_coupling_eV": 3.12, "spin_orbit_coupling_included": true, "bare_ionisation_energy_eV": 5.49, "bare_electron_affinity_eV": 1.96}, "fit": "1 cell of PbZrO₃(100) on 11 of MoS₂(0001), with [001] along [41-50], in 96.2 Å² and 272 atoms; the film is strained by +3.6% and −4.0% in the plane and +0.8% along its normal", "values": {"valence_offset_eV": 0.23, "conduction_offset_eV": 2.35, "work_of_separation_J_per_m2": 0.31, "shortest_distance_across_A": 2.88, "interface_dipole_eV": -0.02, "alignment": "staggered (type II), with the lower conduction edge in MoS₂ and the higher valence edge in PbZrO₃"}, "standard_errors": {}, "definitions": {"valence_offset_eV": "The film's valence edge less the substrate's.", "conduction_offset_eV": "The film's conduction edge less the substrate's.", "work_of_separation_J_per_m2": "The energy to part the interface into two relaxed slabs, with the film still strained.", "shortest_distance_across_A": "The shortest distance between an atom of the substrate and one of the film.", "interface_dipole_eV": "How far joining raises the film's levels against the substrate's, from where a common vacuum level puts them."}, "search": ["the learned potential PET-MAD, with D3's dispersion, relaxed 32 placings of 2 pairs of endings, and has a work of separation of 0.48 J/m² for this one", "MoS₂ ends, before relaxing and in one cell of its face, in S, Mo at 1.6 Å", "PbZrO₃ ends, before relaxing and in one cell of its face, in PbO₂, PbZr₂ at 0.4 Å, O₆ at 1.7 Å, O₂ at 1.9 Å (the cut goes through a plane of Pb₂Zr₄O₂, and leaves it partly filled, with PbZr₂O₂)"], "other_endings": ["in the same DFT with PbZrO₃ ending in O₂, Pb₂Zr₂ at 0.4 Å, O₆ at 1.7 Å, O₂ at 1.9 Å (the cut goes through a plane of Pb₃Zr₄O₃, and leaves it partly filled, with Pb₂Zr₂O), which ranks 0.04 J/m² behind: valence offset +0.25 eV, conduction offset +2.37 eV, dipole −0.05 eV and work of separation 0.30 J/m², with a bare ionisation energy of 5.44 eV for PbZrO₃ and O–S nearest across (its joined cell's furthest atom, of O, moved 0.82 Å)"], "bonding": "shortest distance across 2.88 Å (O–S, the film's atom first); contacts within 1.17 times their covalent radii and 0.7 Å of both atoms' shortest: Zr–S 2.1 per nm² at 2.95–3.04 Å", "structure": {"cell_A": [[-1.589, 8.256, 0.0], [-11.121, -2.752, 0.0], [0.0, 0.0, 60.48]], "symbols": "S Mo S S Mo S S Mo S S Mo S S Mo S S Mo S S Mo S S Mo S S Mo S S Mo S S Mo S S Mo S S Mo S S Mo S S Mo S S Mo S S Mo S S Mo S S Mo S S Mo S S Mo S S Mo S S Mo S S Mo S S Mo S S Mo S S Mo S S Mo S S Mo S S Mo S S Mo S S Mo S S Mo S S Mo S S Mo S S Mo S S Mo S S Mo S S Mo S S Mo S S Mo S S Mo S S Mo S S Mo S O Pb O Zr Zr Pb O O O O O O O O O Pb Pb O Zr Zr Zr Zr O Pb Pb O O O O O O O O O O Pb Pb O Zr Zr Zr Zr O Pb Pb O O O O O O O O O O Pb Pb O Zr Zr Zr Zr O Pb Pb O O O O O O O O O O Pb Pb O Zr Zr Zr Zr O Pb Pb O O O O O O O O O O Pb Pb O Zr Zr Zr Zr O Pb Pb O O O O O O O O O O Pb Pb O Zr Zr Zr Zr O Pb Pb O O O O O O O O O Pb Zr Zr O Pb O", "substrate_atoms": 132, "positions_from_the_learned_potential_A": [[-7.95, 0.93, 7.55], [-7.95, 2.76, 9.11], [-7.95, 0.93, 10.66], [-9.53, -0.0, 13.7], [-9.53, 1.83, 15.25], [-9.53, 0.0, 16.81], [-9.53, 1.83, 19.9], [-7.94, 0.92, 21.45], [-9.53, 1.83, 23.01], [-7.95, 0.9, 26.04], [-7.95, 2.73, 27.59], [-7.95, 0.9, 29.15], [-9.53, 3.68, 7.55], [-9.54, 5.51, 9.11], [-9.53, 3.68, 10.66], [-11.12, 2.75, 13.7], [-11.12, 4.59, 15.25], [-11.12, 2.75, 16.81], [-11.12, 4.59, 19.9], [-9.53, 3.67, 21.45], [-11.12, 4.59, 23.01], [-9.53, 3.65, 26.02], [-9.53, 5.48, 27.58], [-9.54, 3.65, 29.14], [-4.77, 0.93, 7.55], [-4.77, 2.76, 9.11], [-4.77, 0.93, 10.66], [-6.36, 0.0, 13.7], [-6.36, 1.83, 15.25], [-6.36, 0.0, 16.81], [-6.36, 1.83, 19.9], [-4.77, 0.92, 21.45], [-6.36, 1.83, 23.01], [-4.78, 0.9, 26.03], [-4.79, 2.74, 27.59], [-4.77, 0.89, 29.13], [-6.36, 3.68, 7.55], [-6.36, 5.51, 9.11], [-6.36, 3.68, 10.66], [-7.94, 2.75, 13.7], [-7.94, 4.59, 15.25], [-7.94, 2.75, 16.81], [-7.94, 4.59, 19.9], [-6.36, 3.67, 21.45], [-7.94, 4.59, 23.01], [-6.37, 3.65, 26.03], [-6.37, 5.49, 27.57], [-6.37, 3.66, 29.14], [-7.95, 6.43, 7.55], [-6.36, 0.01, 9.11], [-7.95, 6.43, 10.66], [-9.53, 5.5, 13.7], [-7.94, -0.92, 15.25], [-9.53, 5.5, 16.81], [-7.94, -0.92, 19.9], [-7.94, 6.42, 21.45], [-7.94, -0.92, 23.01], [-7.96, 6.41, 26.03], [-6.37, -0.03, 27.59], [-7.95, 6.4, 29.14], [-1.59, 0.93, 7.55], [-1.59, 2.76, 9.11], [-1.59, 0.93, 10.66], [-3.18, 0.0, 13.7], [-3.18, 1.83, 15.25], [-3.18, 0.0, 16.81], [-3.18, 1.83, 19.9], [-1.59, 0.92, 21.45], [-3.18, 1.83, 23.01], [-1.59, 0.91, 26.04], [-1.58, 2.75, 27.61], [-1.59, 0.88, 29.13], [-3.18, 3.68, 7.55], [-3.18, 5.51, 9.11], [-3.18, 3.68, 10.66], [-4.77, 2.75, 13.7], [-4.77, 4.59, 15.25], [-4.77, 2.75, 16.81], [-4.77, 4.59, 19.9], [-3.18, 3.67, 21.45], [-4.77, 4.59, 23.01], [-3.18, 3.64, 26.03], [-3.19, 5.5, 27.55], [-3.19, 3.7, 29.12], [-4.77, 6.43, 7.55], [-3.18, 0.01, 9.11], [-4.77, 6.43, 10.66], [-6.36, 5.5, 13.7], [-4.77, -0.92, 15.25], [-6.36, 5.5, 16.81], [-4.77, -0.92, 19.9], [-4.77, 6.42, 21.45], [-4.77, -0.92, 23.01], [-4.79, 6.41, 26.01], [-3.19, -0.03, 27.58], [-4.79, 6.39, 29.12], [-9.53, -1.83, 7.55], [-9.54, 0.01, 9.11], [-9.53, -1.82, 10.66], [-0.0, 0.0, 13.7], [-11.12, -0.92, 15.25], [-11.12, -2.75, 16.81], [-11.12, -0.92, 19.9], [-9.53, -1.83, 21.45], [-11.12, -0.92, 23.01], [-9.53, -1.85, 26.03], [-9.53, -0.01, 27.59], [-9.53, -1.85, 29.14], [-11.12, 0.93, 7.55], [-11.12, 2.76, 9.11], [-11.12, 0.93, 10.66], [-1.59, 2.75, 13.7], [-1.59, 4.59, 15.25], [-1.59, 2.75, 16.81], [-1.59, 4.59, 19.9], [-11.12, 0.92, 21.45], [-1.59, 4.59, 23.01], [-11.12, 0.89, 26.03], [-11.11, 2.72, 27.56], [-11.12, 0.91, 29.15], [-1.59, 6.43, 7.55], [-0.0, 0.01, 9.11], [-1.59, 6.43, 10.66], [-3.18, 5.5, 13.7], [-3.18, 7.34, 15.25], [-3.18, 5.5, 16.81], [-3.18, 7.34, 19.9], [-1.59, 6.42, 21.45], [-3.18, 7.34, 23.01], [-1.58, 6.41, 26.01], [-12.69, 5.47, 27.58], [-1.58, 6.38, 29.09], [-11.67, 4.58, 52.93], [-3.44, 6.65, 52.29], [-10.69, 0.49, 52.87], [-10.32, -1.59, 52.39], [-11.13, 2.56, 52.4], [-7.7, 1.09, 52.04], [-8.81, -1.28, 51.29], [-9.64, 2.9, 51.29], [-6.8, 2.87, 50.94], [-6.16, -0.18, 50.87], [-1.46, 5.07, 51.15], [-0.6, 0.8, 51.12], [-4.26, 5.07, 51.0], [-3.18, -0.37, 51.01], [-8.58, 5.26, 49.61], [-5.36, 1.69, 49.67], [-5.9, 6.23, 49.88], [-8.32, 1.01, 49.69], [-2.82, 4.59, 49.61], [-2.0, 0.56, 49.62], [-8.31, 3.27, 49.61], [-7.51, -1.03, 49.57], [-2.74, 2.52, 49.53], [-11.51, 4.6, 49.34], [-10.54, 0.56, 49.26], [-2.76, 6.82, 49.21], [-9.98, 2.89, 48.37], [-9.17, -1.45, 48.37], [-0.81, 1.17, 48.03], [-1.48, 4.62, 48.02], [-6.32, -0.39, 48.01], [-6.96, 3.28, 48.06], [-3.34, -0.15, 48.1], [-4.25, 4.61, 48.06], [-11.87, 4.54, 46.94], [-2.39, 2.56, 46.93], [-3.24, 6.64, 46.9], [-10.4, 0.56, 46.78], [-4.79, -0.2, 46.68], [-5.59, 3.92, 46.68], [-10.35, -1.58, 46.62], [-11.15, 2.54, 46.61], [-4.84, 1.93, 46.51], [-8.8, 5.27, 46.4], [-7.95, 1.19, 46.36], [-6.31, 5.92, 46.36], [-8.76, -1.43, 45.35], [-9.69, 3.18, 45.35], [-6.9, 3.18, 45.18], [-6.25, -0.15, 45.15], [-1.37, 4.79, 45.16], [-0.66, 0.99, 45.17], [-4.39, 4.46, 44.98], [-3.46, -0.15, 44.98], [-8.43, 5.37, 43.97], [-5.2, 1.85, 43.97], [-5.94, 6.02, 43.93], [-8.31, 1.1, 43.82], [-2.8, 4.61, 43.72], [-2.0, 0.49, 43.72], [-8.36, 3.23, 43.65], [-7.56, -0.88, 43.65], [-2.75, 2.47, 43.56], [-11.49, 4.64, 43.43], [-10.76, 0.47, 43.4], [-2.87, 6.74, 43.39], [-9.95, 3.09, 42.39], [-9.02, -1.53, 42.39], [-0.69, 1.23, 42.22], [-1.34, 4.56, 42.19], [-6.21, -0.39, 42.2], [-6.93, 3.41, 42.21], [-3.2, -0.05, 42.01], [-4.12, 4.56, 42.02], [-11.87, 4.54, 41.01], [-2.39, 2.56, 41.01], [-3.24, 6.64, 40.97], [-10.4, 0.56, 40.85], [-4.79, -0.2, 40.75], [-5.59, 3.92, 40.76], [-10.35, -1.58, 40.69], [-11.15, 2.54, 40.69], [-4.84, 1.93, 40.58], [-8.8, 5.27, 40.47], [-7.95, 1.19, 40.43], [-6.31, 5.92, 40.43], [-8.76, -1.43, 39.43], [-9.69, 3.18, 39.42], [-6.9, 3.18, 39.25], [-6.25, -0.15, 39.23], [-1.37, 4.79, 39.24], [-0.66, 0.99, 39.25], [-4.39, 4.46, 39.05], [-3.46, -0.15, 39.06], [-8.43, 5.37, 38.05], [-5.2, 1.85, 38.04], [-5.94, 6.02, 38.01], [-8.31, 1.1, 37.89], [-2.8, 4.61, 37.79], [-2.0, 0.49, 37.8], [-8.36, 3.23, 37.73], [-7.56, -0.88, 37.72], [-2.75, 2.47, 37.63], [-11.58, 4.6, 37.38], [-10.84, 0.36, 37.52], [-2.98, 6.72, 37.49], [-9.77, 3.24, 36.25], [-8.88, -1.6, 36.34], [-0.52, 1.1, 36.42], [-1.15, 4.66, 36.46], [-6.19, -0.23, 36.37], [-6.79, 3.42, 36.45], [-3.17, 0.17, 36.03], [-3.93, 4.45, 36.01], [-12.01, 4.44, 35.14], [-2.63, 2.45, 35.1], [-3.29, 6.67, 35.01], [-10.41, 0.49, 34.9], [-4.85, -0.23, 34.79], [-5.63, 4.06, 34.85], [-10.31, -1.57, 34.76], [-11.15, 2.43, 34.78], [-4.83, 2.02, 34.72], [-8.84, 5.0, 34.48], [-7.81, 1.33, 34.75], [-6.14, 6.03, 34.87], [-8.91, -2.06, 33.4], [-9.98, 3.34, 33.38], [-7.02, 3.21, 33.59], [-6.37, 0.16, 33.48], [-1.5, 4.89, 33.38], [-0.63, 0.76, 33.32], [-4.41, 4.33, 33.1], [-3.55, 0.08, 33.12], [-5.48, 1.95, 32.34], [-2.87, 4.59, 32.03], [-2.05, 0.47, 32.02], [-2.54, 2.5, 31.75], [-11.35, 4.58, 32.11], [-3.04, 6.69, 31.65]], "relaxed_positions_A": [[-7.95, 0.93, 7.55], [-7.95, 2.76, 9.11], [-7.95, 0.93, 10.66], [-9.53, 0.0, 13.7], [-9.53, 1.83, 15.25], [-9.53, 0.0, 16.81], [-9.53, 1.83, 19.9], [-7.94, 0.92, 21.45], [-9.53, 1.83, 23.01], [-7.95, 0.91, 26.07], [-7.95, 2.74, 27.62], [-7.95, 0.91, 29.18], [-9.53, 3.68, 7.55], [-9.54, 5.51, 9.11], [-9.53, 3.68, 10.66], [-11.12, 2.75, 13.7], [-11.12, 4.59, 15.25], [-11.12, 2.75, 16.81], [-11.12, 4.59, 19.9], [-9.53, 3.67, 21.45], [-11.12, 4.59, 23.01], [-9.53, 3.66, 26.06], [-9.53, 5.5, 27.62], [-9.54, 3.66, 29.17], [-4.77, 0.93, 7.55], [-4.77, 2.76, 9.11], [-4.77, 0.93, 10.66], [-6.36, 0.0, 13.7], [-6.36, 1.83, 15.25], [-6.36, 0.0, 16.81], [-6.36, 1.83, 19.9], [-4.77, 0.92, 21.45], [-6.36, 1.83, 23.01], [-4.78, 0.92, 26.06], [-4.78, 2.75, 27.62], [-4.76, 0.9, 29.16], [-6.36, 3.68, 7.55], [-6.36, 5.51, 9.11], [-6.36, 3.68, 10.66], [-7.94, 2.75, 13.7], [-7.94, 4.59, 15.25], [-7.94, 2.75, 16.81], [-7.94, 4.59, 19.9], [-6.36, 3.67, 21.45], [-7.94, 4.59, 23.01], [-6.36, 3.65, 26.06], [-6.37, 5.5, 27.59], [-6.36, 3.67, 29.17], [-7.95, 6.43, 7.55], [-6.36, 0.01, 9.11], [-7.95, 6.43, 10.66], [-9.53, 5.5, 13.7], [-7.94, -0.92, 15.25], [-9.53, 5.5, 16.81], [-7.94, -0.92, 19.9], [-7.94, 6.42, 21.45], [-7.94, -0.92, 23.01], [-7.96, 6.42, 26.05], [-6.36, -0.01, 27.62], [-7.94, 6.41, 29.17], [-1.59, 0.93, 7.55], [-1.59, 2.76, 9.11], [-1.59, 0.93, 10.66], [-3.18, 0.0, 13.7], [-3.18, 1.83, 15.25], [-3.18, 0.0, 16.81], [-3.18, 1.83, 19.9], [-1.59, 0.92, 21.45], [-3.18, 1.83, 23.01], [-1.59, 0.92, 26.07], [-1.59, 2.76, 27.63], [-1.59, 0.9, 29.16], [-3.18, 3.68, 7.55], [-3.18, 5.51, 9.11], [-3.18, 3.68, 10.66], [-4.77, 2.75, 13.7], [-4.77, 4.59, 15.25], [-4.77, 2.75, 16.81], [-4.77, 4.59, 19.9], [-3.18, 3.67, 21.45], [-4.77, 4.59, 23.01], [-3.18, 3.65, 26.06], [-3.19, 5.51, 27.57], [-3.19, 3.71, 29.15], [-4.77, 6.43, 7.55], [-3.18, 0.01, 9.11], [-4.77, 6.43, 10.66], [-6.36, 5.5, 13.7], [-4.77, -0.92, 15.25], [-6.36, 5.5, 16.81], [-4.77, -0.92, 19.9], [-4.77, 6.42, 21.45], [-4.77, -0.92, 23.01], [-4.78, 6.42, 26.03], [-3.19, -0.02, 27.6], [-4.78, 6.4, 29.14], [-9.53, -1.83, 7.55], [-9.54, 0.01, 9.11], [-9.53, -1.82, 10.66], [0.0, 0.0, 13.7], [-11.12, -0.92, 15.25], [-11.12, -2.75, 16.81], [-11.12, -0.92, 19.9], [-9.53, -1.83, 21.45], [-11.12, -0.92, 23.01], [-9.53, -1.84, 26.06], [-9.54, -0.0, 27.62], [-9.53, -1.84, 29.17], [-11.12, 0.93, 7.55], [-11.12, 2.76, 9.11], [-11.12, 0.93, 10.66], [-1.59, 2.75, 13.7], [-1.59, 4.59, 15.25], [-1.59, 2.75, 16.81], [-1.59, 4.59, 19.9], [-11.12, 0.92, 21.45], [-1.59, 4.59, 23.01], [-11.13, 0.9, 26.06], [-11.12, 2.74, 27.59], [-11.13, 0.92, 29.18], [-1.59, 6.43, 7.55], [-0.0, 0.01, 9.11], [-1.59, 6.43, 10.66], [-3.18, 5.5, 13.7], [-3.18, 7.34, 15.25], [-3.18, 5.5, 16.81], [-3.18, 7.34, 19.9], [-1.59, 6.42, 21.45], [-3.18, 7.34, 23.01], [-1.58, 6.42, 26.03], [-12.7, 5.49, 27.61], [-1.59, 6.39, 29.13], [-11.67, 4.58, 52.95], [-3.45, 6.65, 52.31], [-10.69, 0.49, 52.89], [-10.32, -1.59, 52.41], [-11.13, 2.55, 52.42], [-7.71, 1.09, 52.06], [-8.82, -1.29, 51.32], [-9.64, 2.89, 51.32], [-6.8, 2.86, 50.96], [-6.17, -0.18, 50.89], [-1.47, 5.06, 51.18], [-0.6, 0.79, 51.14], [-4.27, 5.06, 51.02], [-3.19, -0.38, 51.04], [-8.59, 5.26, 49.63], [-5.36, 1.68, 49.69], [-5.91, 6.22, 49.9], [-8.33, 1.0, 49.71], [-2.83, 4.58, 49.63], [-2.01, 0.56, 49.64], [-8.32, 3.26, 49.63], [-7.52, -1.04, 49.59], [-2.75, 2.51, 49.56], [-11.51, 4.59, 49.36], [-10.54, 0.55, 49.29], [-2.77, 6.81, 49.23], [-9.99, 2.88, 48.39], [-9.18, -1.46, 48.39], [-0.82, 1.16, 48.05], [-1.48, 4.62, 48.05], [-6.32, -0.4, 48.03], [-6.96, 3.28, 48.08], [-3.34, -0.15, 48.13], [-4.26, 4.6, 48.09], [-11.88, 4.53, 46.96], [-2.4, 2.55, 46.96], [-3.25, 6.64, 46.92], [-10.41, 0.55, 46.8], [-4.8, -0.21, 46.7], [-5.6, 3.91, 46.71], [-10.36, -1.59, 46.64], [-11.16, 2.53, 46.63], [-4.85, 1.92, 46.53], [-8.81, 5.26, 46.42], [-7.96, 1.18, 46.38], [-6.32, 5.91, 46.38], [-8.77, -1.44, 45.37], [-9.69, 3.18, 45.37], [-6.91, 3.18, 45.2], [-6.25, -0.16, 45.17], [-1.38, 4.79, 45.18], [-0.66, 0.98, 45.2], [-4.4, 4.46, 45.0], [-3.47, -0.16, 45.0], [-8.44, 5.36, 43.99], [-5.21, 1.84, 43.99], [-5.94, 6.01, 43.96], [-8.32, 1.09, 43.84], [-2.8, 4.6, 43.74], [-2.0, 0.48, 43.74], [-8.36, 3.22, 43.67], [-7.57, -0.89, 43.67], [-2.76, 2.47, 43.58], [-11.5, 4.63, 43.46], [-10.77, 0.46, 43.42], [-2.88, 6.73, 43.42], [-9.95, 3.08, 42.41], [-9.03, -1.54, 42.41], [-0.69, 1.22, 42.24], [-1.35, 4.55, 42.21], [-6.22, -0.4, 42.22], [-6.94, 3.41, 42.23], [-3.21, -0.06, 42.04], [-4.13, 4.55, 42.04], [-11.88, 4.53, 41.04], [-2.4, 2.55, 41.03], [-3.25, 6.64, 40.99], [-10.41, 0.55, 40.88], [-4.8, -0.21, 40.78], [-5.6, 3.91, 40.78], [-10.36, -1.59, 40.71], [-11.16, 2.53, 40.71], [-4.85, 1.92, 40.61], [-8.81, 5.26, 40.49], [-7.96, 1.18, 40.46], [-6.32, 5.91, 40.45], [-8.77, -1.44, 39.45], [-9.69, 3.18, 39.45], [-6.91, 3.18, 39.28], [-6.25, -0.16, 39.25], [-1.38, 4.79, 39.26], [-0.66, 0.98, 39.27], [-4.4, 4.46, 39.08], [-3.47, -0.16, 39.08], [-8.44, 5.36, 38.07], [-5.21, 1.84, 38.07], [-5.94, 6.01, 38.03], [-8.32, 1.09, 37.91], [-2.8, 4.6, 37.81], [-2.0, 0.48, 37.82], [-8.36, 3.22, 37.75], [-7.57, -0.89, 37.74], [-2.76, 2.47, 37.65], [-11.57, 4.61, 37.42], [-10.87, 0.36, 37.64], [-2.97, 6.71, 37.48], [-9.77, 3.24, 36.25], [-8.87, -1.61, 36.33], [-0.52, 1.12, 36.44], [-1.15, 4.62, 36.47], [-6.18, -0.24, 36.38], [-6.8, 3.41, 36.46], [-3.16, 0.17, 36.03], [-3.93, 4.44, 36.02], [-12.01, 4.44, 35.16], [-2.63, 2.44, 35.15], [-3.26, 6.67, 35.05], [-10.41, 0.49, 34.84], [-4.85, -0.24, 34.82], [-5.64, 4.05, 34.88], [-10.32, -1.56, 34.8], [-11.14, 2.41, 34.82], [-4.84, 2.01, 34.74], [-8.85, 5.01, 34.54], [-7.8, 1.32, 34.82], [-6.12, 6.02, 34.85], [-8.92, -2.06, 33.42], [-9.98, 3.35, 33.41], [-7.02, 3.19, 33.61], [-6.38, 0.15, 33.51], [-1.5, 4.99, 33.37], [-0.62, 0.66, 33.33], [-4.39, 4.27, 33.11], [-3.58, 0.12, 33.1], [-5.48, 1.93, 32.41], [-2.86, 4.58, 32.05], [-2.04, 0.46, 32.04], [-2.45, 2.51, 31.69], [-11.39, 4.57, 32.21], [-3.12, 6.67, 31.56]], "largest_force_eV_per_A": 0.071}, "notes_on_the_results": {"warnings": ["PbZrO₃'s bare levels, and so the dipole, are those of its partly filled plane, and may be far from a real surface's. So may the line-up, where the crystals hardly bond."]}, "run_times": ["structure search with the learned potential PET-MAD and D3 (272 atoms): 964 s on 16 vCPUs (AMD EPYC).", "r²SCAN+rVV10 potentials and edges of a bulk crystal in our DFT code, 2 runs (3 to 40 atoms): 9 to 16 s each on 16 vCPUs (AMD EPYC, Intel Xeon).", "HSE06 band edges of a bulk crystal in our DFT code (3 atoms): 17 s on 16 vCPUs (AMD EPYC).", "HSE06 band edges of a bulk crystal in our DFT code (40 atoms): 50 s on 60 vCPUs (AMD EPYC).", "r²SCAN+rVV10 relaxation of a slab in our DFT code, 5 runs (132 to 272 atoms): 44 to 1,644 s each on 16 vCPUs (AMD EPYC, Intel Xeon).", "r²SCAN+rVV10 single point of a slab in our DFT code, 2 runs (272 atoms): 234 to 603 s each on 60 vCPUs (AMD EPYC, Intel Xeon).", "r²SCAN+rVV10 single point of a slab in our DFT code, 3 runs (132 to 140 atoms): 183 to 293 s each on 16 vCPUs (Intel Xeon)."]}